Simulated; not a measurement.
{"material": "amorphous Ge₃₂S₆₈", "family": "chalcogenide glasses", "design": {"Ge": 32, "As": 0, "Sb": 0, "Si": 0, "Ga": 0, "chalcogens": {"S": 100}}, "nominal_atomic_percent": {"Ge": 32, "S": 68.0}, "method": "One small cell of this glass, which a learned potential quenched from the melt. r²SCAN-D3 in the DFT code relaxed the atoms without spin, in a cell whose volume the potential had set, and HSE06 was run on the result. A gap lies between a cell's highest filled and lowest empty levels at Γ. The gap without tail states leaves about four orbitals per hundred atoms out of each band. The formation energy is from the elements' crystals, with no correction. The quench is many orders of magnitude faster than any real melt's, and the glass has no hydrogen or pores, so a deposited film may be denser or lighter. This composition may crystallise or unmix when it is really melted. In tests r²SCAN-D3 lowered the potential's resting cells by 20 to 75 meV/atom, so the potential's structures are approximate.", "check_against_measurements": "None of these values has been checked against measurements.", "atoms_in_the_cell": {"Ge": 25, "S": 54}, "shows_crystalline_order": false, "formation_energy_ev_per_atom": -0.273, "r2scan_gap_ev": 0.605, "r2scan_gap_without_tail_states_ev": 2.379, "hse06_gap_ev": 1.113, "hse06_gap_without_tail_states_ev": 3.094, "relaxation": {"converged": true, "steps": 26, "energy_change_ev": -0.989, "largest_force_left_ev_per_angstrom": 0.036}, "structure_from_the_learned_potential": {"cubic_cell_side_angstrom": 13.534, "positions_angstrom": {"Ge": [[8.458, 8.663, 12.661], [2.441, 1.765, 4.676], [11.494, 1.468, 0.522], [2.614, 6.582, 12.151], [7.6, 9.184, 9.401], [13.506, 5.927, 9.76], [8.252, 2.139, 9.899], [8.28, 2.382, 6.434], [1.065, 2.267, 2.07], [9.623, 12.734, 2.275], [4.743, 7.077, 9.474], [10.803, 4.053, 8.34], [7.932, 1.019, 13.343], [3.575, 0.909, 7.255], [5.638, 3.789, 8.412], [9.897, 9.246, 1.708], [7.572, 10.102, 5.89], [10.105, 7.061, 10.141], [4.473, 9.619, 4.286], [2.55, 12.368, 9.897], [1.739, 8.97, 9.838], [1.096, 9.183, 3.905], [3.867, 12.704, 13.271], [1.076, 0.927, 12.42], [2.642, 7.728, 2.026]], "S": [[1.558, 1.74, 6.729], [6.957, 7.871, 5.434], [1.598, 4.982, 10.981], [4.649, 8.696, 2.228], [7.876, 8.376, 1.271], [6.761, 10.692, 8.019], [2.535, 10.612, 4.834], [1.15, 9.361, 1.67], [2.115, 3.639, 3.524], [1.977, 2.616, 0.071], [12.648, 9.543, 4.864], [6.963, 3.941, 10.22], [4.644, 1.861, 8.937], [3.501, 12.295, 7.849], [6.936, 9.791, 11.47], [4.949, 7.947, 5.728], [2.581, 5.903, 0.76], [12.434, 2.802, 2.054], [4.092, 11.56, 11.261], [0.783, 10.999, 9.754], [11.485, 12.839, 1.051], [6.868, 7.164, 8.801], [0.541, 7.656, 8.476], [12.478, 1.485, 12.059], [4.719, 1.221, 12.281], [11.583, 7.868, 4.345], [7.885, 1.28, 4.471], [9.492, 2.479, 0.429], [7.766, 12.692, 1.051], [3.789, 9.043, 8.948], [9.805, 0.798, 3.876], [13.024, 4.25, 8.368], [9.857, 9.183, 9.451], [5.971, 11.201, 4.575], [11.978, 6.557, 11.248], [4.529, 1.211, 5.243], [1.513, 0.37, 3.193], [4.795, 6.716, 11.673], [1.881, 7.106, 4.048], [10.32, 9.843, 13.114], [11.461, 7.714, 2.314], [8.661, 6.61, 11.796], [9.808, 6.026, 8.181], [5.921, 2.038, 0.142], [1.814, 0.914, 10.296], [9.757, 10.773, 3.34], [8.009, 0.897, 8.056], [3.981, 5.31, 8.321], [1.471, 12.561, 13.427], [10.328, 2.92, 10.192], [1.585, 8.546, 12.023], [8.093, 0.346, 11.237], [6.802, 4.061, 6.528], [10.427, 3.021, 6.39]]}}, "structure_relaxed_by_dft": {"cubic_cell_side_angstrom": 13.534, "positions_angstrom": {"Ge": [[8.392, 8.961, 12.418], [2.575, 1.915, 4.499], [11.509, 1.066, 0.926], [2.773, 6.743, 12.011], [7.991, 9.322, 9.001], [0.091, 5.951, 9.812], [8.361, 2.058, 10.252], [8.425, 2.331, 6.806], [1.177, 2.184, 1.938], [9.374, 12.664, 2.771], [4.969, 7.237, 9.373], [10.932, 3.941, 8.64], [7.88, 1.035, 0.17], [3.569, 1.214, 7.159], [5.757, 3.766, 8.634], [9.279, 9.195, 1.71], [7.313, 10.098, 5.257], [10.283, 7.078, 10.144], [4.178, 9.608, 4.142], [2.502, 12.478, 9.736], [1.816, 9.017, 9.625], [0.836, 9.039, 3.896], [4.26, 12.563, 13.111], [1.018, 0.6, 12.49], [2.389, 7.796, 1.898]], "S": [[1.685, 2.239, 6.513], [6.938, 7.961, 4.761], [1.836, 5.076, 10.876], [4.262, 9.017, 2.003], [7.338, 8.553, 0.843], [7.705, 10.888, 7.336], [2.265, 10.445, 4.918], [0.705, 9.252, 1.673], [2.224, 3.691, 3.206], [1.729, 2.533, 13.38], [12.388, 9.395, 4.86], [6.991, 3.829, 10.503], [4.608, 1.913, 8.977], [3.169, 12.621, 7.584], [7.2, 10.167, 10.936], [5.0, 7.922, 5.428], [2.618, 6.036, 0.589], [12.517, 2.52, 2.253], [4.216, 11.805, 10.878], [0.832, 10.964, 9.419], [11.38, 12.53, 1.883], [7.003, 7.407, 8.461], [0.572, 7.597, 8.404], [12.283, 0.605, 12.443], [4.835, 1.216, 12.36], [11.23, 7.759, 4.338], [7.949, 1.399, 4.831], [9.586, 2.247, 0.93], [7.599, 12.721, 1.489], [3.842, 9.011, 8.664], [9.795, 0.526, 4.423], [13.144, 4.159, 8.576], [10.212, 9.133, 9.25], [5.641, 11.298, 4.436], [12.092, 6.544, 11.31], [4.622, 1.363, 5.194], [1.846, 0.37, 3.058], [4.974, 6.886, 11.576], [1.774, 7.018, 3.918], [10.115, 10.069, 13.359], [10.867, 7.694, 2.343], [8.764, 6.868, 11.764], [9.906, 5.872, 8.333], [5.889, 2.062, 0.36], [1.425, 0.821, 10.296], [9.199, 10.503, 3.723], [8.062, 0.851, 8.407], [4.279, 5.414, 8.286], [1.871, 12.426, 13.484], [10.454, 2.82, 10.489], [1.743, 8.676, 11.825], [8.245, 0.292, 11.632], [6.976, 4.008, 6.781], [10.563, 2.946, 6.676]]}}, "run_times": ["a learned potential's quench at 0.5 K/ps in LAMMPS, 4 melts to a run, 4 runs (400 atoms): 4,711 to 4,988 s each on 4 vCPUs (Intel Xeon).", "a learned potential's quench of 6 small cells in LAMMPS (81 atoms): 354 s on 4 vCPUs (AMD EPYC).", "r²SCAN-D3 relaxation, 6 runs (79 to 81 atoms): 91 to 271 s each on 16 vCPUs (AMD EPYC).", "r²SCAN-D3 single point, 6 runs (79 to 81 atoms): 7 to 11 s each on 16 vCPUs (AMD EPYC, Intel Xeon).", "HSE06 single point, 6 runs (79 to 81 atoms): 18 to 64 s each on 16 vCPUs (AMD EPYC, Intel Xeon)."]}